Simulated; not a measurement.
{"formula": "TlLuP2S6", "space_group": "P2_1", "property": "orbital make-up of the electronic states", "method": {"name": "r²SCAN, with Löwdin's projections of the states", "program": "our DFT code", "known_error": "In our tests on 61 crystals, our DFT code and VASP agreed within 0.05 eV on a centre and 1 point on a share nine times in ten, but another choice of orbitals often changes a share by 10 to 60% of itself, and typically moves a centre by 0.1 eV, or by 0.3 for an early metal's d and 0.7 for a metal's p."}, "notes": ["Our DFT code projects the states on free atoms' orbitals, made orthogonal by Löwdin's method, and our own script averages over energy, so counts and shares are approximate.", "A shell's centre is the mean energy of the middle 80% of its filled states, over all its element's atoms, and its marks are the means around their 10% and 90% points. Its count includes its share of the bonds, so a formally empty shell has one too.", "Energies are from the valence-band top, and states are counted down to −12 eV, or −17 for Tl 6s, Tl 6p, Lu 5d, P 3p and S 3p. A shell may have gaps between its marks, so its centre is a mean and needn't be a level. Weight in a distant band can pull a mark far out, and the centre too.", "The shares of the highest filled and the lowest empty state are means over any states that are degenerate with them. Those within 0.3 eV can differ, since a flatter band nearby can outweigh that state.", "The rest of the states lies in shells that aren't named, such as most elements' outer s, or in no orbital, as between the atoms. Most metals' empty p shells aren't projected on, so their neighbours' counts and shares take in part of that weight.", "The d shell of Lu is wide enough to take in part of the neighbours' states, so its weight in the filled states can be too high.", "r²SCAN puts Lu's filled 4f levels too high, so their centre is too shallow.", "These states are calculated without spin–orbit coupling, which would split Lu 4f and Tl 6p.", "The remaining notes are on the crystal's structure and ground state.", "The gap in r²SCAN is typically 20 to 30% too narrow, by our tests."], "values": {"filled_shells": {"Tl 6s": {"electrons_per_atom": 2.0, "centre_eV": -3.71, "lower_mark_eV": -5.5, "upper_mark_eV": -0.5}, "Tl 6p": {"electrons_per_atom": 0.8, "centre_eV": null, "lower_mark_eV": null, "upper_mark_eV": -0.9}, "Lu 5d": {"electrons_per_atom": 1.8, "centre_eV": null, "lower_mark_eV": null, "upper_mark_eV": -1.0}, "Lu 4f": {"electrons_per_atom": 14.0, "centre_eV": -4.57, "lower_mark_eV": -4.6, "upper_mark_eV": -4.5}, "P 3p": {"electrons_per_atom": 2.9, "centre_eV": null, "lower_mark_eV": null, "upper_mark_eV": -2.8}, "S 3p": {"electrons_per_atom": 4.5, "centre_eV": -2.54, "lower_mark_eV": -6.0, "upper_mark_eV": -0.7}}, "shares_within_0.3_eV_of_the_valence_band_top_percent": {"S 3p": 76, "Tl 6s": 14, "P 3p": 3, "Lu 5d": 1, "Tl 6p": 1, "the rest": 5}, "shares_within_0.3_eV_of_the_conduction_band_bottom_percent": {"Lu 5d": 36, "S 3p": 22, "P 3p": 12, "Tl 6p": 7, "the rest": 23}, "shares_of_the_highest_filled_state_percent": {"S 3p": 70, "Tl 6s": 21, "P 3p": 3, "Tl 6p": 1, "Lu 5d": 1, "the rest": 5}, "shares_of_the_lowest_empty_state_percent": {"Lu 5d": 37, "S 3p": 20, "P 3p": 12, "Tl 6p": 6, "the rest": 24}}, "structure": {"cell": {"a": 6.433, "b": 7.2, "c": 10.248, "beta": 93.81}, "sites": [["Tl", "2a", 0.1865, 0, 0.5009], ["Lu", "2a", 0.2839, 0.7759, 0.9989], ["P", "2a", 0.1665, 0.289, 0.8333], ["P", "2a", 0.2994, 0.518, 0.7188], ["S", "2a", 0.0937, 0.7235, 0.7404], ["S", "2a", 0.1086, 0.7012, 0.2458], ["S", "2a", 0.1203, 0.4137, 0.0096], ["S", "2a", 0.3357, 0.4317, 0.5385], ["S", "2a", 0.3998, 0.0936, 0.8442], ["S", "2a", 0.4452, 0.0851, 0.1584]], "relaxed_in": "r²SCAN", "starting_structure": "a guess, made by putting other elements into another crystal's structure, and relaxing or resizing it with learned potentials"}, "ground_state": {"method": "r²SCAN", "program": "our DFT code", "energy_above_hull_meV_per_atom": 0, "magnetic_order": "none"}, "notes_on_the_results": {"notes": ["Part of Tl 6p lies far down, among the s bands, which pull its lower mark down to −13.6 eV, and can pull its centre too, which comes out at −3.87 eV, so neither is given as a value.", "Part of Lu 5d lies far down, among the s bands, which pull its lower mark down to −13.2 eV, and can pull its centre too, which comes out at −4.07 eV, so neither is given as a value.", "Part of P 3p lies far down, among the s bands, which pull its lower mark down to −13.2 eV, and can pull its centre too, which comes out at −7.23 eV, so neither is given as a value."]}, "run_times": {"this_property": ["Our DFT code, r²SCAN single point with density of states (20 atoms, 48 k-points, 432-point k-mesh for the density of states): 2.8 min on 16 vCPUs (Intel Xeon)."]}}